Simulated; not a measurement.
{"material": "Pm-3m YbIn(110) on P-3m1 GeSb₄Te₇(0001)", "family": "metals on semiconductors and insulators", "design": {"substrate": "GeSb4Te7", "film": "YbIn", "fit": 1}, "method": "Our DFT code. r²SCAN+rVV10 with PAW at 480 eV and a dipole correction, on two stoichiometric slabs that meet at one interface, in vacuum. A metal's slab is about 12 Å thick, and another's about 18 to 22 Å, or less in the densest crystals. The learned potential PET-MAD, with D3, thins the strained film, relaxes each slab's far face, and searches the placings of a few stored endings. It moves a magnetic metal, and some other magnets, only as a whole, and those thin as a usual metal does. For up to three pairs of endings, DFT then relaxes up to 6 Å on each side of the interface, with the rest of the film rigid, and the same atoms of each slab alone. The values are those of the pair with the highest work of separation less the cost of its two cuts, which is the potential's less what the bare slabs gain in DFT. Band edges are the unstrained bulk crystals' in HSE06, plus spin–orbit shifts from r²SCAN in VASP where an element is as heavy as Cu (in a magnet, only with Se, Br, Te or I). They are lined up by the atoms' potentials in each slab's middle, and followed to the interface along any field there. Where a metal's carriers enter r²SCAN's own bands, they are read just behind the relaxed atoms. The crystals were relaxed once beforehand in VASP's r²SCAN+rVV10, and PET-MAD ranked their faces.", "check_against_measurements": {"summary": "The barriers were compared with published measurements on 249 pairs, whatever face was measured and with a pair's two barriers related by its measured gap, and were 0.45 eV off for electrons and 0.53 for holes (root mean square), with the largest misses on wide gaps. Their differences between two substrates under one metal beat predicting none, though for electrons only narrowly without the gaps of over 5 eV, but those between two metals on one substrate didn't: they were 0.44 eV off against 0.38, though 70% of those measured at 0.2 eV or more had the right sign. The works were compared with those of 62 pairs, mostly from liquid drops on ceramics or glass and then raised by 28% (the median by which the solid metals' calculated surface energies exceed their liquids' measured surface tensions), and were 0.76 J/m² too high on average, most of all on nitrides, SiC and diamond, and their differences were worse than predicting none (1.04 against 0.54 J/m²). The dipole is unchecked. Where two metals' barriers were calculated to differ by 0.65 eV or more, the measured difference was typically a third of that, so a ranking of metals is the calculation's, and may not hold in real contacts. The 25 electron barriers that were calculated at 0.6 eV or less, with 1.5 eV or more for holes, were 0.5 eV too low on average. About a fifth of the library was added after this comparison: most of its magnets, ordered alloys and semimetals, every crystal of over 24 atoms, and those with Pr, Nd or a noble gas. Eleven electron barriers with those metals, seven of them Cr's, were then 0.77 eV off, or 0.43 without Cr on BN, which was 2.2 eV too low. Three more were stopped unfinished.", "properties": {"electron barrier": {"bar": "missed, with an error in a change of substrate of 0.63 eV, against a bar of 0.40 and 1.31 for predicting no change", "least_change_taken_as_resolved": "0.65 eV"}, "hole barrier": {"bar": "missed, with an error in a change of substrate of 0.80 eV, against a bar of 0.40 and 1.71 for predicting no change", "least_change_taken_as_resolved": "0.8 eV"}}, "failed": {"a barrier's change between two metals on one substrate": "an error of 0.44 eV, against a bar of 0.40 and 0.38 for predicting no change", "work of separation": "an error in a change of 1.04 J/m², against a bar of 0.45 and 0.54 for predicting no change"}}, "known_limit": "Against measurements of liquid metals on crystals with a gap, this method's works of separation did worse than predicting no change. They are those of ideal, clean faces, and can be many times the measured ones, above all on diamond, SiC and nitrides.", "no_result": "The band edges of bulk GeSb₄Te₇ couldn't be calculated, so no DFT was run on the interface. The electrons did not reach self-consistency.", "run_times": ["structure search with the learned potential PET-MAD and D3 (100 atoms): 91 s on 16 vCPUs (Intel Xeon).", "r²SCAN+rVV10 potentials and edges of a bulk crystal in our DFT code (12 atoms): 17 s on 16 vCPUs (AMD EPYC).", "HSE06 band edges of a bulk crystal in our DFT code (12 atoms): 36 s on 16 vCPUs (AMD EPYC).", "a step, with no result: 393 s on 16 vCPUs (AMD EPYC)."]}